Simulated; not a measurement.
{"property": "local vibrational modes of a defect", "host": "silicon", "formula": "Si", "defect": "As on a site of Si paired with S on a site of Si", "symbol": "As_Si–S_Si", "charge": "0", "space_group_of_the_host": "Fd-3m", "series": ["Local modes of S on a site of Si paired with another defect, in silicon", "Local modes of As_Si–S_Si in silicon, by charge", "Local modes of As_Si–S_Si(0) across hosts"], "method": "Every value is calculated by DFT, and not measured, in the plane-wave PAW program VASP 6.6.1, and is in the meta-GGA r²SCAN unless it's under another method's name. The cell has 216 sites, on the lattice of r²SCAN in our DFT code, with one mean-value k-point, a cutoff of 500 eV and the PAW files As_GW, S_GW and Si. Each run began with a rough one in PBEsol. The form and spin that it starts from were the lowest at this charge in HSE06, in a search of many sites, shapes and spins in our DFT code, on an earlier build, in which this charge is stable for some Fermi levels. That leaves out states whose carrier spreads into the host's bands. Such a search misses a lower form in about 4% of cases. r²SCAN relaxed that start, and moved the light atom (S#1) by ±0.02 Å along three axes. The other force constants began as the perfect supercell's in r²SCAN, with guessed springs for new bonds. Those that a local mode needs were then calculated, by further moves along it, until at least 95% of it lay along calculated moves. That analysis is by our own code. To compare methods, r²SCAN, the screened hybrid HSE06 and the GGAs PBEsol and RPBE were each set to relax the defect in a cell of 64 sites with one k-point, and to move one light atom there along its stiffest axis. All keep that one lattice. Each method's own would change its values. There is no dispersion term, spin–orbit coupling, temperature or zero-point expansion of the lattice.", "lab_check": "For modes of heavier atoms, r²SCAN passed a check against 45 measured lines in semiconductors, with none in an oxide. It found no mode for one. Its harmonic values of the rest were 2.0% off on average and 9% at worst, and its changes between defects in one host were 8% off, with the right sign in 269 of the 270 that were over 3%. HSE06 was about 2% off, and PBEsol and RPBE 3 to 4% too low. Over both H and heavier atoms, 45 isotope shifts were 4.6% off. Most of the measured lines were read in abstracts, reviews and tables, and no mode in a gap of the host's bands was among them.", "known_error": "In four defects in silicon, a 2×2×2 k-mesh changed the local modes in this cell by at most 1.3%. But it changed the two of H beside Pt by 6% and 25%, and H beside Ag didn't converge on it, so a defect with a deep level and a soft bond can be much further off. Harder PAW files at 950 eV changed 115 defects' modes by 0.5% on average and 7% at most. Moving every atom changed three defects' by at most 0.2%. A mode near a band's edge can count as local in one cell and not in another, and one can be missed if it's weakly localised, above all in a gap, or if it lies mostly on a displaced neighbour. Under 1,000 cm⁻¹ HSE06's values, which come from its forces, are now and then rough. ", "definitions": "A local mode here lies outside the perfect crystal's phonon bands (over 1% above their top, or in a gap and 2.5% clear of them), and has at least 30% of its kinetic energy on the light atoms and their neighbours. The defect's other atoms may have modes of their own, which are given apart, and only where they were calculated and lie over 2% above the bands. The point group is that of the atoms within about 3 Å of the defect, to 0.05 Å. Modes that it makes degenerate are given as one, at their mean, since the cell's shape and its k-points can split them, and can lower the point group too. Wavenumbers are harmonic unless they're called anharmonic, and are for each element's commonest isotope. Whether a mode shows in infrared absorption or Raman scattering isn't calculated. A light atom's force constants and own wavenumbers are with every other atom held, along its three principal axes, and aren't lines of a spectrum. Its quartiles are those of the wavenumbers among which its kinetic energy along that axis is shared once all atoms move. Inside the host's bands these are rough, since they rest mostly on the perfect crystal's force constants, and are no sharp lines. A small v is a vacancy.", "notes": ["In the search this charge was stable over less than 0.15 eV of Fermi levels in HSE06, so it may not occur in equilibrium.", "In r²SCAN an empty level lies only 0.20 eV above a filled one of the same spin, which can soften its modes too much."], "structure_in_r²SCAN": {"shape": "One S lies 0.72 Å from a 4-fold site of Si, with 3 Si at 2.28 to 2.31 Å. One As lies on a 4-fold site of Si, with 3 Si at 2.37 to 2.38 Å. Those two atoms are 3.10 Å apart.", "point_group": "Cs, but within 0.15 Å of C3v", "atoms_Å": {"S#1": "0.000 0.000 0.000", "Si#2": "1.035 1.747 -1.036", "Si#3": "-1.769 -1.019 -1.069", "Si#4": "1.069 -1.019 1.771", "As#5": "-1.782 1.804 1.785"}, "largest_force_left_eV/Å": 0.005}, "electrons_in_r²SCAN": {"net_spin_μB": 1, "moments_in_the_atoms'_spheres_μB": {"Si#3": 0.05, "Si#4": 0.05}, "least_gap_within_one_spin_at_the_k_point_eV": 0.2, "energies_of_other_net_spins_above_it_unrelaxed_with_64_sites_and_one_k_point_eV": {"3 μB": 1.29}}, "top_of_the_host's_phonon_bands_in_r²SCAN": "519 cm⁻¹, from the force constants of a perfect cell of 216 sites.", "local_modes": "In r²SCAN none was found about S#1, whose motion is shared among the host's own modes, or only weakly localised.", "light_atoms_in_r²SCAN": [{"atom": "S#1", "neighbours_Å": {"Si#2": 2.28, "Si#3": 2.304, "Si#4": 2.306}, "principal_axes": [{"axis": "0.41 0.82 -0.40", "force_constant_eV/Å²": 10.4, "own_wavenumber_cm⁻¹": 298, "quartiles_cm⁻¹": [200, 290, 360]}, {"axis": "0.70 -0.01 0.71", "force_constant_eV/Å²": 8.05, "own_wavenumber_cm⁻¹": 262, "quartiles_cm⁻¹": [180, 280, 300]}, {"axis": "0.58 -0.57 -0.58", "force_constant_eV/Å²": 3.17, "own_wavenumber_cm⁻¹": 164, "quartiles_cm⁻¹": [90, 160, 190]}]}], "own_wavenumber_of_S#1_along_its_stiffest_axis": {"by_method_with_64_sites_and_one_k_point_cm⁻¹": {"r²SCAN": 296, "HSE06": 306, "PBEsol": 289, "RPBE": 290}, "methods'_range_as_%_of_their_mean": 5.8}, "bonds_by_method_with_64_sites_and_one_k_point_Å": {"mean from S#1 to Si#2, Si#3 and Si#4": {"r²SCAN": 2.292, "HSE06": 2.29, "PBEsol": 2.296, "RPBE": 2.302}}, "host_crystal": {"primitive_cell_Å": ["0.0000 2.7221 -2.7221", "-2.7221 -2.7221 0.0000", "0.0000 2.7221 2.7221"], "supercell_matrices": {"216 sites": [[-3, -6, -3], [-3, 0, 3], [-3, 0, -3]], "64 sites": [[-2, -4, -2], [-2, 0, 2], [-2, 0, -2]]}}, "run_times": ["r²SCAN relaxation, force constants and local modes, in VASP, in the main cell (216 atoms): 4,898 s on 32 vCPUs (AMD EPYC).", "r²SCAN relaxation and displacements, in VASP, in the small cell (64 atoms): 475 s on 16 vCPUs (Intel Xeon).", "HSE06 relaxation and displacements, in VASP, in the small cell (64 atoms): 453 s on 32 vCPUs (Intel Xeon).", "PBEsol relaxation and displacements, in VASP, in the small cell (64 atoms): 217 s on 16 vCPUs (Intel Xeon).", "RPBE relaxation and displacements, in VASP, in the small cell (64 atoms): 119 s on 16 vCPUs (Intel Xeon).", "r²SCAN single point at another spin, in VASP, in the small cell (64 atoms): 45 s on 16 vCPUs (AMD EPYC)."]}